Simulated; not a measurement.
{"reaction": "SiH2ClCH3 + SiH4 → SiH3Cl + SiH3CH3", "what": "Exchange of ligands in the gas: CH3 on Si changes places with H on the Si of SiH4.", "about": "One reaction of two uncharged molecules in the gas. The first is a precursor for atomic layer or chemical vapour deposition, a fragment of one or the product of its earlier exchanges, and the other a co-reactant, etchant, by-product or radical that it may meet. Such reactions run where doses overlap, and are only analogues of those on a surface. The reaction was listed by rule, so the same pair may react faster in another way, and its molecules may never have been made. Each is taken as a monomer, though some, such as BH3 and many of Al's, dimerise. Formulas show which atoms are joined, and no multiple bonds.", "method": {"program": "PySCF 2.15.1, in Gaussian basis sets with density fitting. Elements beyond Kr have scalar-relativistic core potentials, and lighter ones no relativity.", "search": "The learned potential OrbMol-v2 searched each molecule's shapes, conformers and spins. It sought the path from random guesses with the bonds half made, and by drawing the free molecules together, and followed each saddle down on both sides. Isomers of one complex are taken to interconvert freely.", "structures": "The lowest few forms of each molecule and the lowest path's saddles were relaxed in ωB97X-D3(BJ), in def2-TZVP with def2-SVP on C and H. So were that path's intermediates, and the reactants' complex and the deepest one where the potential binds them by over 34 kJ/mol, in one whole spin. That functional also gave the harmonic vibrations (by finite differences), the dipoles, the Mayer bond orders and the Hirshfeld charges, whose free atoms are spherical, spin-restricted Hartree–Fock ones.", "energies": "Single points on those structures in def2-TZVPD, with no counterpoise correction. ωB97M-V is the main method, and each molecule has the spin that is lowest in it. Open shells are unrestricted, and so is a singlet saddle, pair's complex or molecule with a partly filled d shell, where ωB97X-D3(BJ) finds that lower. Those states were tested for stability only in that functional, from which the others start. The d⁰ molecules of Cr, Ru and Os were tested too, unless a doubt says otherwise, but are taken as open shells only where all four functionals prefer that by 8 kJ/mol or more, since exact exchange favours it. Other singlet molecules are restricted and untested. r²SCAN has no exact exchange, and usually puts barriers too low. Spin–orbit coupling is left out, but for the levels of free O, OH and halogen atoms, which are from separate first-order PBE0 runs in our DFT code.", "CCSD(T)": "On restricted Hartree–Fock orbitals with a frozen core, in def2-TZVPP, plus MP2's change on going to def2-QZVPP. It isn't extrapolated to a complete basis. Transition metals' outer s and p shells, and the d shells of Ga to Br and In to I, are correlated in these valence bases with no counterpoise correction, which overbinds their saddles and complexes (by up to 26 kJ/mol, or 39%, in a few tests in MP2).", "thermal_terms": "Ideal gases at 1 bar, of rigid rotors with unscaled harmonic vibrations, each in one conformer. The entropy of modes under about 100 cm⁻¹ is damped by Grimme's formula. All the methods share these terms.", "rates": "Transition-state theory from the free reactants over each saddle, with Eckart's tunnelling. That is in series with their meeting, as hard spheres 5 Å across, and with the products' parting, by detailed balance with such a meeting (or for a single product, with its falling apart at kT/h). They're forward rates, in the limit of high pressure, with any complex in a steady state. An error of 10 kJ/mol changes one eightfold at 300 °C. The shared entropies' error can be tenfold too, and isn't in the spread."}, "known_errors": ["Against measurements on small molecules, ωB97M-V missed three of our five marks. Its reaction enthalpies are off by 7 kJ/mol on average (8%) in 27 cases with no transition metal, which passed, and by 20 (24%) in 14 with one, which missed. Its 16 rates of abstraction are off threefold on average, which passed. Its 12 other rates are off twentyfold, and their changes between like cases by 106%, which missed. The worst are its only two of transition metals: Ti(NMe2)4 with NH3 is ten million times too slow, for no known reason, and Fe(CO)4 with H2, which changes spin, 20,000 times too fast. Its 20 activation energies are off by 7 kJ/mol (42%), which missed. In that order CCSD(T), which lacks that Ti case, is off by 6%, 16%, elevenfold, eightfold and 21%. Four more cases have no calculated rate. Nearly all the rates are of silanes and germanes, and none is of Mo, W, Ru, Rh or Ir, nor of an exchange between centres, a silylation, an addition to an oxo or a transfer of O.", "In 47 random cases with a rate, most of them small, a separate search from other random starts gave one over ten times higher in 1 (2%), by 300,000 times, and over ten times lower in 2.", "DFT refines only the potential's lowest saddle for a stage, unless that fails. "], "molecules": {"SiH2ClCH3": {"spin": "singlet", "reacting_bonds": ["Si–C 1.86 Å, order 1.13"], "charges_e": ["Si +0.35"], "dipole_D": 1.95, "symmetry_number": 1}, "SiH4": {"spin": "singlet", "reacting_bonds": ["Si–H 1.48 Å, order 0.96"], "charges_e": ["Si +0.29"], "dipole_D": 0.0, "symmetry_number": 12}, "SiH3Cl": {"spin": "singlet", "reacting_bonds": ["Si–H 1.48 Å, order 0.95"], "charges_e": ["Si +0.34"], "dipole_D": 1.34, "symmetry_number": 3}, "SiH3CH3": {"spin": "singlet", "reacting_bonds": ["Si–C 1.87 Å, order 1.10"], "charges_e": ["Si +0.31"], "dipole_D": 0.83, "symmetry_number": 3}}, "reaction_enthalpy_at_298_K_kJ_mol": {"ωB97M-V": 11.8, "PW6B95-D3(BJ)": 11.2, "PBE0-D3(BJ)": 11.5, "r²SCAN-D4": 12.0, "CCSD(T)": 11.1, "range": "0.9 kJ/mol, 8% of their mean size", "signs": "agree"}, "of_which_zero_point_kJ_mol": 1.8, "reaction_entropy_at_298_K_J_mol_K": 3.7, "ωB97M-V_reaction_free_energy_at_1_bar_kJ_mol": {"100 °C": 10.4, "200 °C": 10.0, "300 °C": 9.7, "400 °C": 9.3}, "paths": [{"whole_spin": "singlet", "tries": 192, "path": "The lowest found. A lower one may exist.", "stages": [{"saddle_between": "the reactants' complex and the products' complex, by descents in DFT", "imaginary_mode_cm-1": "371i", "enthalpy_over_the_free_reactants_at_298_K_kJ_mol": {"ωB97M-V": 267.2, "PW6B95-D3(BJ)": 254.6, "PBE0-D3(BJ)": 249.1, "r²SCAN-D4": 256.0, "CCSD(T)": 277.9, "range": "28.8 kJ/mol, 11% of their mean size", "signs": "agree"}, "of_which_zero_point_kJ_mol": 10.2, "entropy_at_298_K_J_mol_K": -157.9, "parting": ["Si–C 2.09 Å, order 0.60", "Si–H 1.78 Å, order 0.35"], "forming": ["Si–H 1.62 Å, order 0.54", "Si–C 2.06 Å, order 0.63"], "other_bonds_between_the_two": ["Si–Si 2.60 Å, order 0.35"], "charge_on_the_first_reactants_atoms_e": 0.02, "structure_Å": "C 0.00 0.00 0.00; H -0.91 -0.48 -0.36; H -0.17 0.45 1.00; H 0.16 0.92 -0.59; Si 1.72 -0.44 -1.10; H 2.21 -1.81 -1.38; H 2.50 0.79 -1.35; Cl 0.51 -0.35 -2.89; Si 1.03 -1.27 1.26; H 1.64 -2.55 0.82; H 2.40 -0.55 0.37; H 1.63 -0.54 2.40; H -0.30 -1.72 1.79"}]}], "rates": {"°C": [100, 200, 300, 400], "log10_rate_constant_cm3_per_molecule_and_s": {"ωB97M-V": [-52.0, -43.9, -38.6, -34.9], "PW6B95-D3(BJ)": [-50.3, -42.6, -37.5, -33.9], "PBE0-D3(BJ)": [-49.5, -41.9, -37.0, -33.5], "r²SCAN-D4": [-50.5, -42.7, -37.6, -34.0], "CCSD(T)": [-53.5, -45.1, -39.6, -35.7], "range": [4.0, 3.2, 2.6, 2.2]}, "ωB97M-V_log10_chance_per_collision": [-42.7, -34.7, -29.4, -25.7], "ωB97M-V_limited_at_300_°C_by": "a saddle", "ωB97M-V_tunnelling_factor_at_the_highest_saddle": [1.1, 1.1, 1.0, 1.0]}, "run_times": ["search over shapes, conformers and spins, with the learned potential OrbMol-v2, 4 runs (5 to 8 atoms): 12 to 14 s each on 4 vCPUs (AMD EPYC, Intel Xeon).", "ωB97X-D3(BJ) relaxations and vibrations, and single points in four functionals, in PySCF, 4 runs (5 to 8 atoms): 24 to 72 s each on 4 vCPUs (AMD EPYC).", "search for a reaction's path, with the learned potential OrbMol-v2, 2 runs (13 atoms): 261 to 547 s each on 16 vCPUs (AMD EPYC).", "ωB97X-D3(BJ) saddle search and vibrations, and single points in four functionals, in PySCF (13 atoms): 874 s on 8 vCPUs (AMD EPYC).", "CCSD(T) in a triple-zeta basis, and MP2 in that and a quadruple-zeta one, in PySCF (13 atoms): 517 s on 8 vCPUs (AMD EPYC).", "CCSD(T) in a triple-zeta basis, and MP2 in that and a quadruple-zeta one, in PySCF, 4 runs (5 to 8 atoms): 24 to 145 s each on 4 vCPUs (AMD EPYC)."]}